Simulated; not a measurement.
{"property": "local vibrational modes of a defect", "host": "Hf₀.₅Zr₀.₅O₂ in hafnia's polar orthorhombic form, with Hf and Zr in alternate (001) planes", "formula": "HfZrO4", "defect": "Al on a site of Zr paired with an interstitial H", "symbol": "Al_Zr–H_i", "charge": "-2", "space_group_of_the_host": "Pc", "series": ["Local modes of an interstitial H paired with another defect, in Hf₀.₅Zr₀.₅O₂ in hafnia's polar orthorhombic form, with Hf and Zr in alternate (001) planes", "Local modes of Al_Zr–H_i in Hf₀.₅Zr₀.₅O₂ in hafnia's polar orthorhombic form, with Hf and Zr in alternate (001) planes, by charge", "Local modes of Al_Zr–H_i(-2) across hosts"], "method": "Every value is calculated by DFT, and not measured, in the plane-wave PAW program VASP 6.6.1, and is in the meta-GGA r²SCAN unless it's under another method's name. The cell has 144 sites, on the lattice of r²SCAN in our DFT code, with one mean-value k-point, a cutoff of 500 eV and the PAW files Al, H_GW, Hf_sv_GW, O_GW_new and Zr_sv_GW. Its charge has a uniform background, and its forces no correction for that. Each run began with a rough one in PBEsol, from neutral atoms, whose mismatch in charge can set off a BRMIX warning there. The form and spin that it starts from were the lowest at this charge in HSE06, in a search of many sites, shapes and spins in our DFT code, on an earlier build, in which this charge is stable for some Fermi levels. That leaves out states whose carrier spreads into the host's bands. Such a search misses a lower form in about 4% of cases. r²SCAN relaxed that start, and moved the light atom (H#1) by ±0.02 Å along three axes. The other force constants began as the perfect supercell's in r²SCAN, with guessed springs for new bonds. Those that a local mode needs were then calculated, by further moves along it, until at least 95% of it lay along calculated moves. That analysis is by our own code. To compare methods, r²SCAN, the screened hybrid HSE06 and the GGAs PBEsol and RPBE were each set to relax the defect in a cell of 96 sites with one k-point, and to move it there along the highest of those modes, up to three (only the highest of a degenerate set), allowing for a small change in their shape. All keep that one lattice. Each method's own would change its values. There is no dispersion term, spin–orbit coupling, temperature or zero-point expansion of the lattice.", "lab_check": "For modes of H, r²SCAN passed a check against 43 measured lines, mostly stretches, in Si, Ge, III–V and II–VI compounds and oxides. Taking the anharmonic fundamental where one is given, it was 3.3% off on average and 12% at worst, and its changes between defects in one host were 15% off, with the right sign in all 61 that were over 3%. Ten of those stretches have only a harmonic value, which was 5% too high on average. With the same anharmonic shifts, HSE06 was about 4% off (mostly too high), PBEsol 6% (mostly too low) and RPBE 3%. Over both H and heavier atoms, 45 isotope shifts were 4.6% off. Most of the measured lines were read in abstracts, reviews and tables, and no mode in a gap of the host's bands was among them.", "known_error": "Most defects' modes in such crystals differ by under 3% between this cell and a smaller one. But among those for which the smaller was given up, as here, they differed by up to 15%, and no cell larger than this one was tried. Harder PAW files at 950 eV changed 115 defects' modes by 0.5% on average and 7% at most. Moving every atom changed three defects' by at most 0.2%. A mode near a band's edge can count as local in one cell and not in another, and one can be missed if it's weakly localised, above all in a gap, or if it lies mostly on a displaced neighbour. Under 1,000 cm⁻¹ HSE06's values, which come from its forces, are now and then rough. ", "definitions": "A local mode here lies outside the perfect crystal's phonon bands (over 1% above their top, or in a gap and 2.5% clear of them), and has at least 30% of its kinetic energy on the light atoms and their neighbours. The defect's other atoms may have modes of their own, which are given apart, and only where they were calculated and lie over 2% above the bands. The point group is that of the atoms within about 3 Å of the defect, to 0.05 Å. Modes that it makes degenerate are given as one, at their mean, since the cell's shape and its k-points can split them, and can lower the point group too. Wavenumbers are harmonic unless they're called anharmonic, and are for each element's commonest isotope. Whether a mode shows in infrared absorption or Raman scattering isn't calculated. A light atom's force constants and own wavenumbers are with every other atom held, along its three principal axes, and aren't lines of a spectrum. Its quartiles are those of the wavenumbers among which its kinetic energy along that axis is shared once all atoms move. Inside the host's bands these are rough, since they rest mostly on the perfect crystal's force constants, and are no sharp lines. A small v is a vacancy.", "notes": ["A smaller cell, of 96 sites, was tried first and given up. A light atom's bond came out 0.8% off the search's."], "structure_in_r²SCAN": {"shape": "One H lies between the sites, with 1 Hf at 1.98 Å, 5 O at 2.13 to 2.38 Å and 2 Zr at 2.15 Å. One Al lies on a 7-fold site of Zr, with 6 O at 1.92 to 2.06 Å. Those two atoms are 3.33 Å apart. Of the host's other atoms, these have drawn together: Hf–O from 3.28 to 2.42 Å.", "point_group": "C1", "atoms_Å": {"H#1": "0.000 0.000 0.000", "Hf#2": "-0.135 -0.406 1.936", "O#3": "0.698 1.006 -1.744", "Zr#4": "-0.514 2.050 -0.412", "Zr#5": "2.081 -0.324 -0.447", "O#6": "0.972 -1.881 0.801", "O#7": "1.675 0.608 1.422", "O#8": "-1.028 1.375 1.514", "O#9": "-1.860 -1.340 0.622", "Al#10": "-3.297 -0.301 -0.327"}, "largest_force_left_eV/Å": 0.009}, "electrons_in_r²SCAN": {"net_spin_μB": 0, "least_gap_within_one_spin_at_the_k_point_eV": 3.98, "energies_of_other_net_spins_above_it_unrelaxed_with_96_sites_and_one_k_point_eV": {"2 μB": 4.09}}, "top_of_the_host's_phonon_bands_in_r²SCAN": "784 cm⁻¹, from the force constants of a perfect cell of 144 sites. Those lack the long-range field of the longest longitudinal optical waves, which may lie higher, or in a gap. Without that field a gap among the optical bands can also close, and a mode in it then isn't listed.", "local_modes": [{"r²SCAN_wavenumber_cm⁻¹": 1526, "degeneracy": 1, "lies": "95% above the host's phonon bands", "shares_of_its_kinetic_energy": {"H#1": 0.98}, "moves_for_a_longest_of_1": {"H#1": "-0.08 -0.39 0.92"}, "changes_of_bonds_with_those_moves": {"H#1–Hf#2": -0.98, "H#1–O#3": 0.99, "H#1–Zr#4": 0.52, "H#1–Zr#5": 0.21, "H#1–O#6": -0.62, "H#1–O#7": -0.41, "H#1–O#8": -0.42, "H#1–O#9": -0.53}, "isotopes_in_r²SCAN": [{"change": "D in place of H at H#1", "wavenumber_cm⁻¹": 1092, "shift_cm⁻¹": -433.8, "ratio_of_H's_to_D's": 1.397}], "by_method_with_96_sites_and_one_k_point_cm⁻¹": {"r²SCAN": 1500, "HSE06": 1485, "PBEsol": 1436, "RPBE": 1494}, "methods'_range_as_%_of_their_mean": 4.3}, {"r²SCAN_wavenumber_cm⁻¹": 1163, "degeneracy": 1, "lies": "48% above the host's phonon bands", "shares_of_its_kinetic_energy": {"H#1": 0.93, "O#6": 0.03, "O#8": 0.03}, "moves_for_a_longest_of_1": {"H#1": "0.64 -0.72 -0.25"}, "changes_of_bonds_with_those_moves": {"H#1–Hf#2": 0.14, "H#1–Zr#4": 0.79, "H#1–Zr#5": -0.78, "H#1–O#6": -0.83, "H#1–O#7": -0.13, "H#1–O#8": 0.93, "H#1–O#9": 0.16}, "isotopes_in_r²SCAN": [{"change": "D in place of H at H#1", "wavenumber_cm⁻¹": 862, "shift_cm⁻¹": -301.6, "ratio_of_H's_to_D's": 1.35}], "by_method_with_96_sites_and_one_k_point_cm⁻¹": {"r²SCAN": 1165, "HSE06": 1179, "PBEsol": 1134, "RPBE": 1150}, "methods'_range_as_%_of_their_mean": 3.9}, {"r²SCAN_wavenumber_cm⁻¹": 1106, "degeneracy": 1, "lies": "41% above the host's phonon bands", "shares_of_its_kinetic_energy": {"H#1": 0.94, "O#7": 0.03}, "moves_for_a_longest_of_1": {"H#1": "-0.76 -0.57 -0.31"}, "changes_of_bonds_with_those_moves": {"H#1–Hf#2": 0.14, "H#1–O#3": 0.27, "H#1–Zr#4": 0.3, "H#1–Zr#5": 0.59, "H#1–O#7": 0.95, "H#1–O#8": 0.21, "H#1–O#9": -0.86}, "isotopes_in_r²SCAN": [{"change": "D in place of H at H#1", "wavenumber_cm⁻¹": 816, "shift_cm⁻¹": -289.7, "ratio_of_H's_to_D's": 1.355}, {"change": "¹⁸O in place of ¹⁶O at O#7", "wavenumber_cm⁻¹": 1104, "shift_cm⁻¹": -2.0}], "by_method_with_96_sites_and_one_k_point_cm⁻¹": {"r²SCAN": 1124, "HSE06": 1131, "PBEsol": 1062, "RPBE": 1077}, "methods'_range_as_%_of_their_mean": 6.3}], "light_atoms_in_r²SCAN": [{"atom": "H#1", "neighbours_Å": {"Hf#2": 1.983, "O#3": 2.131, "Zr#4": 2.153, "Zr#5": 2.153, "O#6": 2.264, "O#7": 2.279, "O#8": 2.289, "O#9": 2.376}, "principal_axes": [{"axis": "-0.08 -0.38 0.92", "force_constant_eV/Å²": 8.47, "own_wavenumber_cm⁻¹": 1512, "quartiles_cm⁻¹": [1530, 1530, 1530]}, {"axis": "-0.66 0.71 0.24", "force_constant_eV/Å²": 4.7, "own_wavenumber_cm⁻¹": 1127, "quartiles_cm⁻¹": [1160, 1160, 1160]}, {"axis": "0.75 0.59 0.31", "force_constant_eV/Å²": 4.32, "own_wavenumber_cm⁻¹": 1080, "quartiles_cm⁻¹": [1110, 1110, 1110]}], "harmonic_zero_point_energy_saved_by_D_meV": 67}], "bonds_by_method_with_96_sites_and_one_k_point_Å": {"H#1–Hf#2": {"r²SCAN": 1.997, "HSE06": 2.007, "PBEsol": 2.014, "RPBE": 1.996}}, "host_crystal": {"primitive_cell_Å": ["0.0000 5.0511 0.0000", "-0.0077 0.0000 5.0781", "5.2654 0.0000 -0.0080"], "supercell_matrices": {"144 sites": [[-2, 1, -1], [1, -2, -1], [-1, -2, 1]], "96 sites": [[0, 0, 2], [1, 2, 0], [-2, 0, 1]]}}, "run_times": ["r²SCAN relaxation, force constants and local modes, in VASP, in the small cell (97 atoms): 3,093 s on 16 vCPUs (Intel Xeon).", "r²SCAN relaxation, force constants and local modes, in VASP, in the main cell (145 atoms): 8,859 s on 16 vCPUs (AMD EPYC).", "r²SCAN relaxation and displacements, in VASP, in the small cell (97 atoms): 2,447 s on 16 vCPUs (Intel Xeon).", "HSE06 relaxation and displacements, in VASP, in the small cell (97 atoms): 11,924 s on 32 vCPUs (Intel Xeon).", "PBEsol relaxation and displacements, in VASP, in the small cell (97 atoms): 919 s on 16 vCPUs (AMD EPYC).", "RPBE relaxation and displacements, in VASP, in the small cell (97 atoms): 1,585 s on 16 vCPUs (AMD EPYC).", "r²SCAN single point at another spin, in VASP, in the small cell (97 atoms): 412 s on 16 vCPUs (AMD EPYC)."]}